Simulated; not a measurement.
{"formula": "La3Rh9Sn3Si2", "space_group": "P-62m", "property": "orbital make-up of the electronic states", "method": {"name": "r²SCAN, with Löwdin's projections of the states", "program": "our DFT code", "known_error": "In our tests on 61 crystals, our DFT code and VASP agreed within 0.05 eV on a centre and 1 point on a share nine times in ten, but another choice of orbitals often changes a share by 10 to 60% of itself, and typically moves a centre by 0.1 eV, or by 0.3 for an early metal's d and 0.7 for a metal's p."}, "notes": ["Our DFT code projects the states on free atoms' orbitals, made orthogonal by Löwdin's method, and our own script averages over energy, so counts and shares are approximate.", "A shell's centre is the mean energy of the middle 80% of its filled states, over all its element's atoms, and its marks are the means around their 10% and 90% points. Its count includes its share of the bonds, so a formally empty shell has one too.", "Energies are from the Fermi level, and states are counted down to −12 eV, or −17 for La 5d, Sn 5s, Sn 5p and Si 3p. A shell may have gaps between its marks, so its centre is a mean and needn't be a level. Weight in a distant band can pull a mark far out, and the centre too.", "Densities of states are of both spins, and are converged to about 5%, except beside narrow peaks and in dips. Those at the Fermi level are averaged over about 0.1 eV, so beside a steep edge they take in its tail.", "The rest of the states lies in shells that aren't named, such as most elements' outer s, or in no orbital, as between the atoms. Most metals' empty p shells aren't projected on, so their neighbours' counts and shares take in part of that weight.", "The d shell of La is wide enough to take in part of the neighbours' states, so its weight in the filled states and at the Fermi level can be too high.", "The f shell of La is empty in the free atom, so its count is mixed in from other states, and its weight in the filled states and at the Fermi level depends much on the projection.", "These states are calculated without spin–orbit coupling, which would split Sn 5p."], "values": {"filled_shells": {"La 5d": {"electrons_per_atom": 2.2, "centre_eV": -3.16, "lower_mark_eV": -7.0, "upper_mark_eV": -1.0}, "La 4f": {"electrons_per_atom": 0.2, "centre_eV": -2.34, "lower_mark_eV": -4.3, "upper_mark_eV": -0.9}, "Rh 4d": {"electrons_per_atom": 8.4, "centre_eV": -2.74, "lower_mark_eV": -4.6, "upper_mark_eV": -1.3}, "Sn 5s": {"electrons_per_atom": 1.3, "centre_eV": -8.38, "lower_mark_eV": -9.5, "upper_mark_eV": -4.7}, "Sn 5p": {"electrons_per_atom": 2.6, "centre_eV": -3.62, "lower_mark_eV": -6.0, "upper_mark_eV": -1.0}, "Si 3p": {"electrons_per_atom": 2.6, "centre_eV": -4.34, "lower_mark_eV": -6.7, "upper_mark_eV": -1.4}}, "states_at_the_fermi_level_per_eV_per_atom": 0.2, "mean_states_per_eV_per_atom_in_ranges_from_the_fermi_level": {"−1.5 to 0 eV": 0.6, "−0.3 to 0 eV": 0.22, "0 to 0.3 eV": 0.25, "0 to 1.5 eV": 0.58}, "shares_at_the_fermi_level_percent": {"Rh 4d": 49, "La 5d": 16, "Sn 5p": 11, "Si 3p": 7, "Sn 5s": 3, "La 4f": 1, "the rest": 13}, "states_at_the_fermi_level_per_eV_per_atom_of_its_element": {"La 5d": 0.18, "La 4f": 0.016, "Rh 4d": 0.19, "Sn 5s": 0.033, "Sn 5p": 0.13, "Si 3p": 0.12}}, "structure": {"cell": {"a": 9.983, "c": 3.514}, "sites": [["La", "3f", 0.3954, 0, 0], ["Rh", "3g", 0.1581, 0, 0.5], ["Rh", "6k", 0.1868, 0.7022, 0.5], ["Sn", "3f", 0.7576, 0, 0], ["Si", "2c", "1/3", "2/3", 0]], "relaxed_in": "r²SCAN", "starting_structure": "a guess, made by putting other elements into another crystal's structure, and relaxing or resizing it with learned potentials"}, "ground_state": {"method": "r²SCAN", "program": "our DFT code", "energy_above_hull_meV_per_atom": 20, "magnetic_order": "none"}, "notes_on_the_results": {"notes": ["Within 1.5 eV of the Fermi level the density of states, per eV and atom and averaged over about 0.1 eV, is highest (1.80) at the lower end of that range. Within 1.5 eV of the Fermi level it is lowest (0.19) at −0.05 eV."]}, "run_times": {"this_property": ["Our DFT code, r²SCAN single point with density of states (17 atoms, 160 k-points, 1,216-point k-mesh for the density of states): 62 s on 16 vCPUs (AMD EPYC)."]}}